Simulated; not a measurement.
{"property": "nucleation of a metal on a surface: a small cluster, flat against heaped", "metal": "In", "atoms": 2, "substrate": "bare cubic TaN(100), distorted", "series": ["In clusters on bare cubic TaN(100), distorted, by the number of atoms", "Clusters of 2 atoms on bare cubic TaN(100), distorted, by the metal", "Clusters of 2 In atoms, by the substrate"], "slab": "The slab was cut from the bulk crystal, with 3 atomic layers. The lowest is held at the bulk's places. Its cell has 96 atoms. Real cubic TaN has vacancies. This perfect, thin slab distorts, which in r²SCAN+rVV10 lifts one top N in four and lowers the energy by about 0.17 eV for each top Ta. That pattern is this cell's, not a measured one, and another functional or an adsorbate can change it. ", "method": "Plane-wave PAW DFT, with a dipole correction, a 3×3 k-mesh and 0.15 eV of Gaussian smearing, from which the energies are extrapolated to none. PBEsol (cutoff 510 eV) chose the structures. r²SCAN+rVV10 (510 eV) and RPBE (510 eV) relaxed those again wherever they give a value, with no wider search. All are on r²SCAN+rVV10's lattice. In the DFT code each final energy had a search for lower electronic states with collinear spins, which doesn't try every magnetic order. There is no spin–orbit, zero-point or thermal term, and no vibrations were calculated. The free atom is in each method's lowest state, which needn't be the real atom's.", "search": "The learned potentials PET-MAD-S v1.6.0 and PET-OMat-S v1.0.0 (with D3) and a third one relaxed 350 random, grown and altered starts, and any that split or came within 4.3 Å of its periodic image was dropped. PBEsol at 450 eV on a 2×2 k-mesh shifted off Γ began to relax 8 of their low structures, and went on with 4, of which 1 had the full settings. A potential also chose some of the relaxations' steps, but every structure here ends on DFT's own forces (at most 0.06 eV/Å, or 0.08 in the other relaxed methods).", "definitions": "A cluster is heaped if an atom sits on top of others, or stands over 1.2 Å above one and clearly further from the slab, so an upright one counts. Any other is called flat, and can be tilted, puckered or even three-dimensional. Either may be a saddle. One under which a bond of the slab has parted counts apart, as reacted. Reactions, alloying and defects weren't searched for. But for their difference, the energies are of the lower of flat and heaped, and a positive binding is a gain.", "known_errors": "This method missed our own marks against measurements. In r²SCAN+rVV10, dimers' binding on metals had a median error of 47% (0.09 eV; always guessing the measured median gives 34%), too strong in 6 of 14, with the right sign in 10 of 11 changes over 0.1 eV. Lone atoms' binding, nearly all on metals, had a median error of 26% (0.53 eV; always guessing the measured median gives 15%), too strong in 21 of 26, with the right sign in 48 of 62 changes over 0.1 eV. Whether the flat cluster of six is the lower gave the observed wetting in 50 of 59 pairs, and wrongly said 'wets' in 9 and 'does not wet' in 0, while guessing that metals alone are wetted gets 50. No nitride, silica or passivated face was among these. A search of twice the effort from another seed, on 25 random pairs of this sort, ended over 0.1 eV lower for 8 of 129 structures and as much higher for 1 (by at most 1.2 eV, or 11% of that one's binding against free atoms). It found 6 forms that the first hadn't, and missed 3. With a denser mesh (and a metal one layer thicker) or a wider sheet, the binding per atom of 12 clusters of four against free atoms moved by at most 0.09 eV (2%). Heaped less flat moved by at most 0.11 eV (10% of its mean size), but for one case whose new search missed the lowest heap, by 2.0 eV.", "doubts": ["Some of these results are doubtful; see the notes after them."], "energies_eV": {"binding per atom, against lone adatoms": {"PBEsol": 0.22, "r²SCAN+rVV10": 0.14, "RPBE": 0.2}, "binding of the last atom, against a lone adatom": {"PBEsol": 0.45, "r²SCAN+rVV10": 0.27, "RPBE": 0.39}, "binding per atom, against free atoms": {"PBEsol": 2.66, "r²SCAN+rVV10": 2.6, "RPBE": 1.84}}, "agreement_on_the_sign": {"binding per atom, against lone adatoms": "all 3 methods agree"}, "forms_not_found": {"heaped": "The potentials' search gave no heaped structure, so DFT tried none."}, "structures_in_PBEsol": {"surface_cell_ang": [[12.41, 0.0], [0.0, 12.41]], "flat": {"shape": "a line", "raised_atoms": 0, "distances_between_neighbours_ang": [3.14], "each_atom's_nearest_in_the_slab_ang": ["N 2.37", "N 2.37"], "heights_over_the_clean_slab's_highest_atom_but_H_ang": [1.99, 1.99], "largest_move_of_a_slab_atom_but_H_ang": 0.16, "bader_charge_e": 0.08, "atoms'_Hirshfeld_moments_muB": [0.0, 0.0], "moment_of_the_cell_muB": 0.0, "work_function_eV": 3.71, "binding_within_the_cluster_lifted_off_and_frozen_eV": 1.49, "binding_of_that_frozen_cluster_to_the_slab_eV": 3.82, "distance_to_its_periodic_image_ang": 9.3, "atoms_from_its_middle_ang": ["In -0.10 -1.57 0.00", "In 0.10 1.57 0.00"], "nearest_slab_atoms_ang": ["N 0.02 1.53 -2.37", "N -0.02 -1.53 -2.37", "Ta 1.64 3.19 -2.34", "Ta -1.64 -3.20 -2.34", "Ta -1.69 0.09 -2.32", "Ta 1.69 -0.09 -2.32", "Ta -1.66 3.03 -2.34", "Ta 1.66 -3.03 -2.34"]}}, "lone_adatom": {"binding_against_the_free_atom_eV": {"PBEsol": 2.43, "r²SCAN+rVV10": 2.46, "RPBE": 1.64}, "in_PBEsol": {"each_atom's_nearest_in_the_slab_ang": ["N 2.33"], "heights_over_the_clean_slab's_highest_atom_but_H_ang": [1.93], "largest_move_of_a_slab_atom_but_H_ang": 0.18, "bader_charge_e": 0.03, "atoms'_Hirshfeld_moments_muB": [0.0], "moment_of_the_cell_muB": 0.0, "work_function_eV": 3.62}}, "free_atom's_unpaired_electrons": {"PBEsol": 1.0, "r²SCAN+rVV10": 1.0, "RPBE": 1.0}, "clean_slab_in_PBEsol": {"work_function_eV": 3.39}, "notes_on_the_results": {"doubts": ["The clean slab is magnetic in r²SCAN+rVV10, which may be an artefact, and the energies there include whatever of that magnetism the metal quenches."]}, "run_times": ["relaxations with a learned potential, and not DFT, 5 runs (97 to 98 atoms): 1 to 16 s each on one shared H100.", "search for a cluster's structures on the learned potential PET-MAD-S v1.6.0, 2 runs (97 to 98 atoms): 247 to 428 s each on 8 vCPUs (AMD EPYC).", "search for a cluster's structures on the learned potential PET-OMat-S v1.0.0, 2 runs (97 to 98 atoms): 182 to 406 s each on 8 vCPUs (AMD EPYC).", "PBEsol points of a first look at a cluster, in the DFT code, 4 runs (97 to 98 atoms): 115 to 462 s each on 8 vCPUs (AMD EPYC, Intel Xeon).", "PBEsol points of a first look at a cluster (first steps chosen on PET-MAD-S v1.6.0, corrected to them), in the DFT code, 4 runs (97 to 98 atoms): 140 to 279 s each on 8 vCPUs (AMD EPYC, AMD EPYC 9755).", "PBEsol points of a first look at a cluster (first steps chosen on PET-OMat-S v1.0.0, corrected to them), in the DFT code, 8 runs (97 to 98 atoms): 124 to 443 s each on 8 vCPUs (AMD EPYC, Intel Xeon).", "PBEsol points that relax a cluster (first steps chosen on PET-OMat-S v1.0.0, corrected to them), in the DFT code, 4 runs (97 to 98 atoms): 226 to 593 s each on 8 vCPUs (AMD EPYC 9755, Intel Xeon).", "PBEsol points that relax a cluster, with the search for lower states (first steps chosen on PET-OMat-S v1.0.0, corrected to them), in the DFT code, 2 runs (97 to 98 atoms): 715 to 1,082 s each on 32 vCPUs (AMD EPYC, AMD EPYC 9755).", "r²SCAN+rVV10 points that relax a cluster, with the search for lower states (first steps chosen on PET-OMat-S v1.0.0, corrected to them), in the DFT code, 2 runs (97 to 98 atoms): 2,422 to 3,352 s each on 32 vCPUs (AMD EPYC, Intel Xeon).", "RPBE points that relax a cluster, with the search for lower states (first steps chosen on PET-OMat-S v1.0.0, corrected to them), in the DFT code, 2 runs (97 to 98 atoms): 2,480 to 4,150 s each on 32 vCPUs (AMD EPYC 9755).", "PBEsol single points of a cluster lifted off its slab, with the search for lower states, in the DFT code (2 atoms): 24 s on 8 vCPUs (AMD EPYC).", "r²SCAN+rVV10 relaxation of a clean slab (96 atoms): 7,899 s on 16 vCPUs (AMD EPYC).", "PBEsol relaxation of a clean slab, 2 runs (96 atoms): 656 to 846 s each on 16 vCPUs (AMD EPYC).", "test of whether clusters break a slab's bonds, on the learned potential PET-MAD-S v1.6.0 (100 atoms): 148 s on 4 vCPUs (AMD EPYC).", "test of whether clusters break a slab's bonds, on the learned potential PET-OMat-S v1.0.0 (100 atoms): 100 s on 4 vCPUs (AMD EPYC).", "drawing of a cluster's random starts, 14 runs (97 to 102 atoms): 2 to 4 s each on 4 vCPUs (AMD EPYC, Intel Xeon).", "PBEsol points that relax a cluster, in the DFT code (97 atoms): 283 s on 8 vCPUs (AMD EPYC 9755).", "PBEsol points that relax a cluster (first steps chosen on PET-MAD-S v1.6.0, corrected to them), in the DFT code (97 atoms): 566 s on 8 vCPUs (AMD EPYC 9755).", "RPBE relaxation of a clean slab, 2 runs (96 atoms): 694 to 1,090 s each on 16 vCPUs (AMD EPYC).", "PBEsol single point of a clean slab, with the search for lower states, in the DFT code (96 atoms): 674 s on 16 vCPUs (AMD EPYC).", "PBEsol states of a free atom in the DFT code (1 atoms): 118 s on 8 vCPUs (AMD EPYC).", "r²SCAN+rVV10 single point of a clean slab, with the search for lower states, in the DFT code (96 atoms): 1,190 s on 32 vCPUs (AMD EPYC).", "r²SCAN+rVV10 states of a free atom in the DFT code (1 atoms): 201 s on 8 vCPUs (AMD EPYC).", "RPBE single point of a clean slab, with the search for lower states, in the DFT code (96 atoms): 895 s on 16 vCPUs (AMD EPYC).", "RPBE states of a free atom in the DFT code (1 atoms): 85 s on 8 vCPUs (Intel Xeon)."]}